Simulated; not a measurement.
{"material": "Fm-3m Ac(110) on I-42d MgSiAs₂(101)", "family": "metals on semiconductors and insulators", "design": {"substrate": "MgSiAs2", "film": "Ac", "fit": 1}, "method": "One abrupt interface between two stoichiometric slabs in vacuum, at 0 K, with the film strained to the substrate. Indices are on the axes of each space group's standard setting. Each crystal was relaxed beforehand in r²SCAN+rVV10 in VASP. The learned potential PET-MAD ranked its faces and endings, and with D3 chose the arrangement, and but for magnetic metals and some other magnets set the film's thinning and inner displacements and each slab's far face, which DFT holds as they are. r²SCAN+rVV10 in our DFT code (PAW, 480 eV, dipole correction) relaxed up to 6 Å on each side of the interface, and the same atoms of each slab alone, for up to three pairs of endings. The values are those of the pair with the highest work of separation less the cost of its two cuts, which is the potential's less what the bare slabs gain in DFT. Band edges are those of the unstrained bulk crystals in HSE06, plus any spin–orbit shift from r²SCAN in VASP, lined up by the atoms' potentials in each slab's middle, and followed to the interface along any field there.", "check_against_measurements": {"summary": "The barriers were compared with published measurements on 249 pairs, whatever face was measured and with a pair's two barriers related by its measured gap, and were 0.45 eV off for electrons and 0.53 for holes (root mean square), with the largest misses on wide gaps. Their differences between two substrates under one metal beat predicting none, though for electrons only narrowly without the gaps of over 5 eV, but those between two metals on one substrate didn't: they were 0.44 eV off against 0.38, though 70% of those measured at 0.2 eV or more had the right sign. The works were compared with those of 62 pairs, mostly from liquid drops on ceramics or glass and then raised by 28% (the median by which the solid metals' calculated surface energies exceed their liquids' measured surface tensions), and were 0.76 J/m² too high on average, most of all on nitrides, SiC and diamond, and their differences were worse than predicting none (1.04 against 0.54 J/m²). The dipole is unchecked. Where two metals' barriers were calculated to differ by 0.65 eV or more, the measured difference was typically a third of that, so a ranking of metals is the calculation's, and may not hold in real contacts. The 25 electron barriers that were calculated at 0.6 eV or less, with 1.5 eV or more for holes, were 0.5 eV too low on average. About a fifth of the library was added after this comparison: most of its magnets, ordered alloys and semimetals, every crystal of over 24 atoms, and those with Pr, Nd or a noble gas. Eleven electron barriers with those metals, seven of them Cr's, were then 0.77 eV off, or 0.43 without Cr on BN, which was 2.2 eV too low. Three more were stopped unfinished.", "properties": {"electron barrier": {"bar": "missed, with an error in a change of substrate of 0.63 eV, against a bar of 0.40 and 1.31 for predicting no change", "least_change_taken_as_resolved": "0.65 eV"}, "hole barrier": {"bar": "missed, with an error in a change of substrate of 0.80 eV, against a bar of 0.40 and 1.71 for predicting no change", "least_change_taken_as_resolved": "0.8 eV"}}, "failed": {"a barrier's change between two metals on one substrate": "an error of 0.44 eV, against a bar of 0.40 and 0.38 for predicting no change", "work of separation": "an error in a change of 1.04 J/m², against a bar of 0.45 and 0.54 for predicting no change"}}, "known_limit": "Against measurements of liquid metals on crystals with a gap, this method's works of separation did worse than predicting no change. They are those of ideal, clean faces, and can be many times the measured ones, above all on diamond, SiC and nitrides. Our DFT code often warns that a k-mesh, which is shifted off Γ, lacks the crystal's symmetry. For 107 bulk crystals with that warning, the HSE06 gaps were within 0.1 eV of VASP's. Its effect on the slabs is untested.", "warnings": ["Nothing tests how far the two crystals would react in time, or whether this interface could be grown. Other faces, endings or oxygen contents can give very different values."], "caution": "Some of these results are doubtful; see the notes after them.", "substrate": {"formula": "MgSiAs2", "space_group": "I-42d", "lattice_lengths_A": [5.901, 5.901, 10.67], "face": "(101)", "cells_in_the_ending": 2, "outer_planes_before_relaxing": "Mg, As at 0.6 Å, Mg at 1.3 Å, As₂ at 2.1 Å", "on_the_relaxed_bare_face": "each element's outermost atom lies at a depth of 0.0 Å for As, 0.6 Å for Mg and 2.1 Å for Si", "hse06_gap_eV": 1.76, "r2scan_rvv10_gap_without_spin_orbit_coupling_eV": 1.47, "spin_orbit_coupling_included": true, "bare_ionisation_energy_eV": 5.25, "bare_electron_affinity_eV": 3.5}, "film": {"formula": "Ac", "space_group": "Fm-3m", "lattice_lengths_A": [5.657, 5.657, 5.657], "face": "(110)", "cells_in_the_ending": 1, "outer_planes_before_relaxing": "Ac, Ac at 2.0 Å", "note": "The lattice lengths are the unstrained crystal's, and the bare levels the strained film's.", "bare_work_function_eV": 2.85}, "fit": "3 cells of Ac(110) on 2 of MgSiAs₂(101), with [001] along [010], in 71.9 Å² and 98 atoms; the film is strained by +4.3% and +1.6% in the plane and −2.3% along its normal", "values": {"electron_barrier_eV": 0.34, "hole_barrier_eV": 1.42, "work_of_separation_J_per_m2": 2.05, "shortest_distance_across_A": 3.06, "interface_dipole_eV": -0.98}, "standard_errors": {}, "definitions": {"electron_barrier_eV": "The substrate's conduction edge less the Fermi level.", "hole_barrier_eV": "The Fermi level less the substrate's valence edge.", "work_of_separation_J_per_m2": "The energy to part the interface into two relaxed slabs, with the film still strained.", "shortest_distance_across_A": "The shortest distance between an atom of the substrate and one of the film.", "interface_dipole_eV": "How far joining raises the film's levels against the substrate's, from where a common vacuum level puts them."}, "search": ["the learned potential PET-MAD, with D3's dispersion, relaxed 32 placings of 2 pairs of endings, and has a work of separation of 2.17 J/m² for this one", "MgSiAs₂(101) is made neutral by a partly filled outer plane, and ends, before relaxing and in 2 cells of its face, in Mg, As at 0.6 Å, Mg at 1.3 Å, As₂ at 2.1 Å"], "other_endings": ["in the same DFT with MgSiAs₂ ending in As, Mg₂ at 0.6 Å, As₂ at 1.5 Å, Si₂ at 1.9 Å, which ranks 0.31 J/m² behind: electron barrier 0.17 eV, hole barrier 1.58 eV, dipole −0.84 eV and work of separation 1.82 J/m², with a bare ionisation energy of 5.28 eV for MgSiAs₂ and Ac–As nearest across (its joined cell's furthest atom, of Mg, moved 1.52 Å; less sure, for a field in a slab, a rearranged joined cell, a rearranged bare slab and an unsettled relaxation)"], "bonding": "shortest distance across 3.06 Å (Ac–As, the film's atom first); contacts within 1.17 times their covalent radii and 0.7 Å of both atoms' shortest: Ac–As 18.1 per nm² at 3.06–3.70 Å, Ac–Si 5.6 per nm² at 3.11–3.35 Å, Ac–Mg 6.9 per nm² at 3.42–3.59 Å", "structure": {"cell_A": [[5.901, 0.0, 0.0], [0.0, 12.193, 0.0], [0.0, 0.0, 50.4]], "symbols": "Mg As Mg As As Si Si As As Si Si As As Mg Mg As As Mg Mg As As Si Si As As Si Si As As Mg Mg As As Mg Mg As As Si Si As As Si Si As As Mg Mg As As Mg Mg As As Si Si As As Si Si As As Mg Mg As As Mg Mg As As Si Si As As Si Si As As Mg As Mg Ac Ac Ac Ac Ac Ac Ac Ac Ac Ac Ac Ac Ac Ac Ac Ac Ac Ac", "substrate_atoms": 80, "positions_from_the_learned_potential_A": [[0.7, 9.88, 8.07], [1.97, 11.89, 7.22], [0.47, 1.37, 8.5], [4.25, 9.48, 9.0], [1.63, 3.75, 8.81], [2.98, 11.47, 9.27], [0.31, 5.35, 9.84], [1.26, 7.45, 9.76], [4.25, 1.16, 10.03], [5.79, 9.17, 10.74], [3.0, 3.05, 10.62], [1.5, 10.92, 11.1], [4.38, 4.93, 11.14], [0.04, 0.71, 11.98], [2.86, 6.97, 11.84], [4.6, 8.71, 12.67], [1.71, 2.65, 12.58], [2.95, 10.63, 13.25], [0.0, 4.53, 13.25], [4.43, 0.42, 14.08], [1.48, 6.52, 14.08], [2.95, 2.2, 14.54], [0.0, 8.29, 14.54], [1.26, 10.17, 15.19], [4.21, 4.08, 15.19], [0.0, 12.06, 15.83], [2.95, 5.96, 15.83], [1.48, 1.64, 16.29], [4.43, 7.74, 16.29], [0.0, 3.63, 17.12], [2.95, 9.72, 17.12], [4.64, 11.6, 17.77], [1.69, 5.51, 17.77], [2.95, 1.29, 18.41], [0.0, 7.39, 18.41], [4.43, 3.28, 19.24], [1.48, 9.37, 19.24], [2.95, 5.05, 19.7], [0.0, 11.15, 19.7], [1.26, 0.84, 20.35], [4.21, 6.93, 20.35], [0.0, 2.72, 21.0], [2.95, 8.82, 21.0], [1.48, 4.5, 21.45], [4.43, 10.59, 21.45], [0.0, 6.48, 22.29], [2.95, 0.38, 22.29], [4.64, 2.27, 22.93], [1.69, 8.36, 22.93], [2.95, 4.15, 23.58], [0.0, 10.24, 23.58], [4.43, 6.13, 24.41], [1.48, 0.03, 24.41], [2.95, 7.91, 24.87], [0.0, 1.81, 24.87], [1.26, 3.69, 25.51], [4.21, 9.79, 25.51], [0.0, 5.57, 26.16], [2.95, 11.67, 26.16], [1.48, 7.35, 26.62], [4.43, 1.26, 26.62], [0.0, 9.34, 27.45], [2.95, 3.24, 27.45], [4.68, 5.1, 28.1], [1.63, 11.28, 28.06], [2.97, 6.93, 28.65], [5.8, 0.94, 28.85], [4.37, 8.93, 29.48], [1.49, 2.9, 29.66], [2.91, 10.75, 29.93], [5.79, 4.66, 30.13], [1.46, 6.35, 30.71], [4.13, 0.31, 30.94], [0.02, 8.21, 31.13], [2.34, 1.78, 31.6], [1.36, 10.11, 31.63], [3.68, 3.06, 33.27], [3.75, 5.33, 31.79], [4.71, 7.51, 33.09], [4.33, 10.37, 32.58], [4.32, 0.6, 43.18], [1.36, 10.75, 41.42], [4.31, 0.59, 39.47], [1.42, 11.11, 37.63], [4.29, 1.35, 35.8], [1.37, 12.14, 33.94], [4.32, 4.66, 43.18], [1.36, 2.62, 41.42], [4.31, 4.66, 39.47], [1.31, 3.04, 37.44], [4.19, 5.44, 35.64], [0.77, 4.02, 33.25], [4.32, 8.73, 43.18], [1.36, 6.69, 41.42], [4.31, 8.72, 39.47], [1.34, 6.95, 37.65], [4.49, 9.52, 35.85], [1.72, 8.04, 33.99]], "relaxed_positions_A": [[0.7, 9.88, 8.07], [1.97, 11.89, 7.22], [0.47, 1.37, 8.5], [4.25, 9.48, 9.0], [1.63, 3.75, 8.81], [2.98, 11.47, 9.27], [0.31, 5.35, 9.84], [1.26, 7.45, 9.76], [4.25, 1.16, 10.03], [5.79, 9.17, 10.74], [3.0, 3.05, 10.62], [1.5, 10.92, 11.1], [4.38, 4.93, 11.14], [0.04, 0.71, 11.98], [2.86, 6.97, 11.84], [4.6, 8.71, 12.67], [1.71, 2.65, 12.58], [2.95, 10.63, 13.25], [0.0, 4.53, 13.25], [4.43, 0.42, 14.08], [1.48, 6.52, 14.08], [2.95, 2.2, 14.54], [0.0, 8.29, 14.54], [1.26, 10.17, 15.19], [4.21, 4.08, 15.19], [0.0, 12.06, 15.83], [2.95, 5.96, 15.83], [1.48, 1.64, 16.29], [4.43, 7.74, 16.29], [0.0, 3.63, 17.12], [2.95, 9.72, 17.12], [4.64, 11.6, 17.77], [1.69, 5.51, 17.77], [2.95, 1.29, 18.41], [0.0, 7.39, 18.41], [4.43, 3.28, 19.24], [1.48, 9.37, 19.24], [2.95, 5.05, 19.7], [0.0, 11.15, 19.7], [1.26, 0.84, 20.35], [4.21, 6.93, 20.35], [0.0, 2.72, 21.0], [2.95, 8.82, 21.0], [1.48, 4.5, 21.45], [4.43, 10.59, 21.45], [0.0, 6.48, 22.29], [2.95, 0.38, 22.29], [4.64, 2.27, 22.93], [1.69, 8.36, 22.93], [2.95, 4.15, 23.58], [0.0, 10.24, 23.58], [4.43, 6.13, 24.41], [1.48, 0.03, 24.41], [2.95, 7.91, 24.87], [0.0, 1.81, 24.87], [1.26, 3.69, 25.51], [4.21, 9.79, 25.51], [0.0, 5.57, 26.16], [2.95, 11.67, 26.16], [1.48, 7.35, 26.62], [4.43, 1.26, 26.62], [0.0, 9.34, 27.45], [2.95, 3.24, 27.45], [4.68, 5.08, 28.1], [1.64, 11.25, 28.07], [2.96, 6.91, 28.66], [5.83, 0.91, 28.87], [4.39, 8.87, 29.48], [1.52, 2.89, 29.68], [2.89, 10.66, 29.96], [5.82, 4.65, 30.11], [1.45, 6.38, 30.72], [4.11, 0.27, 30.87], [-0.02, 8.22, 31.2], [2.36, 1.72, 31.6], [1.32, 10.13, 31.71], [3.64, 3.04, 33.36], [3.73, 5.32, 31.8], [4.73, 7.48, 33.16], [4.62, 10.65, 32.8], [4.5, 1.42, 43.61], [1.54, 11.58, 41.85], [4.49, 1.42, 39.9], [1.62, 11.56, 37.96], [4.54, 1.43, 36.03], [1.66, 12.11, 34.11], [4.5, 5.49, 43.61], [1.54, 3.45, 41.85], [4.49, 5.48, 39.9], [1.45, 3.46, 37.76], [4.36, 5.51, 35.8], [0.71, 3.88, 33.12], [4.5, 9.55, 43.61], [1.54, 7.51, 41.85], [4.49, 9.55, 39.9], [1.59, 7.47, 37.95], [4.63, 9.58, 36.05], [1.76, 8.0, 34.03]], "largest_force_eV_per_A": 0.052}, "notes_on_the_results": {"warnings": ["The slab of MgSiAs₂ carries a field, by which its levels are put 0.20 eV lower at the interface than in its middle. The values are less sure for that.", "MgSiAs₂'s bare levels, and so the dipole, are those of its partly filled plane, and may be far from a real surface's. So may the line-up, where the crystals hardly bond.", "The joined cell has rearranged, moving an atom of Mg in MgSiAs₂ by 2.2 Å and an atom of Ac in Ac by 1.4 Å, and another search could end elsewhere."]}, "run_times": ["structure search with the learned potential PET-MAD and D3 (98 atoms): 278 s on 16 vCPUs (AMD EPYC).", "r²SCAN+rVV10 potentials and edges of a bulk crystal in our DFT code (8 atoms): 14 s on 16 vCPUs (Intel Xeon).", "HSE06 band edges of a bulk crystal in our DFT code (8 atoms): 16 s on 16 vCPUs (AMD EPYC).", "r²SCAN+rVV10 relaxation of a slab in our DFT code, 6 runs (18 to 98 atoms): 144 to 6,074 s each on 16 vCPUs (Intel Xeon).", "r²SCAN+rVV10 single point of a slab in our DFT code, 2 runs (98 atoms): 609 to 1,089 s each on 60 vCPUs (Intel Xeon).", "r²SCAN+rVV10 relaxation of a slab in our DFT code, 2 runs (80 atoms): 211 to 221 s each on 16 vCPUs (Intel Xeon).", "r²SCAN+rVV10 single point of a slab in our DFT code, 2 runs (80 atoms): 153 to 156 s each on 16 vCPUs (Intel Xeon).", "r²SCAN+rVV10 single point of a slab in our DFT code (18 atoms): 133 s on 16 vCPUs (Intel Xeon)."]}